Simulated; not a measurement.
{"material": "amorphous Si₆₆Mg₃₄ oxynitride with 8% N", "family": "silicate, aluminate and oxynitride glasses", "design": {"Al": 0, "Mg": 34, "Sr": 0, "La": 0, "Y": 0, "Sc": 0, "Ta": 0, "Ti": 0, "nitrogen": 8}, "nominal_atomic_percent": {"Si": 25.42, "Mg": 13.1, "O": 56.56, "N": 4.92}, "method": "One small cell of this glass, which a learned potential quenched from the melt. r²SCAN in the DFT code relaxed the atoms without spin, in a cell whose volume the potential had set, and HSE06 was run on the result. A gap lies between a cell's highest filled and lowest empty levels at Γ, so tail and defect states count. The formation energy is from the elements' crystals and O₂ and N₂ molecules, with no correction. The quench is many orders of magnitude faster than any real melt's, and the glass has no hydrogen or pores, so a deposited film may be denser or lighter. This composition may crystallise, unmix or lose nitrogen when it is really melted.", "check_against_measurements": "None of these values has been checked against measurements.", "atoms_in_the_cell": {"Mg": 11, "N": 4, "O": 45, "Si": 20}, "shows_crystalline_order": false, "formation_energy_ev_per_atom": -2.729, "r2scan_gap_ev": 3.917, "hse06_gap_ev": 4.918, "relaxation": {"converged": true, "steps": 5, "energy_change_ev": -0.076, "largest_force_left_ev_per_angstrom": 0.059}, "structure_from_the_learned_potential": {"cubic_cell_side_angstrom": 10.168, "positions_angstrom": {"Mg": [[7.221, 2.781, 7.123], [0.642, 2.982, 6.214], [8.487, 6.725, 7.658], [0.142, 1.202, 0.657], [2.276, 6.226, 2.474], [1.585, 5.706, 8.41], [5.014, 8.367, 2.08], [6.175, 7.862, 9.068], [1.726, 1.883, 2.959], [6.886, 0.238, 4.712], [1.954, 8.695, 0.334]], "N": [[2.179, 3.902, 9.119], [9.137, 6.499, 5.688], [6.912, 3.214, 9.098], [2.512, 3.905, 5.993]], "O": [[0.877, 0.231, 2.249], [0.842, 5.37, 0.938], [9.902, 6.163, 8.896], [8.21, 1.072, 0.231], [9.274, 2.229, 2.108], [3.183, 4.529, 1.539], [2.658, 9.62, 3.882], [1.624, 7.946, 2.073], [4.607, 8.111, 7.959], [8.335, 5.006, 0.54], [0.404, 2.23, 4.412], [3.566, 1.661, 4.728], [7.873, 1.672, 3.859], [4.308, 6.613, 2.268], [3.766, 1.255, 2.19], [8.966, 4.252, 3.852], [7.294, 0.839, 6.669], [4.415, 5.737, 5.286], [6.953, 5.152, 5.195], [8.904, 3.77, 6.385], [5.289, 4.345, 3.207], [9.229, 7.489, 0.959], [2.364, 7.333, 9.203], [0.182, 8.596, 4.207], [1.336, 2.727, 1.269], [3.834, 9.303, 0.79], [9.784, 10.036, 7.127], [5.3, 9.835, 3.681], [1.929, 5.94, 4.285], [8.09, 7.479, 3.294], [6.942, 6.006, 8.72], [8.083, 9.789, 2.304], [6.629, 2.158, 1.643], [5.677, 4.935, 0.63], [8.098, 8.997, 5.416], [0.776, 9.984, 9.547], [6.63, 8.05, 0.992], [5.312, 3.289, 5.679], [7.731, 8.567, 8.0], [3.847, 2.159, 7.459], [2.539, 6.587, 6.841], [3.011, 1.4, 9.793], [1.349, 1.65, 7.731], [2.177, 9.245, 7.391], [5.492, 0.928, 10.003]], "Si": [[4.709, 5.114, 1.882], [5.5, 4.678, 4.783], [2.787, 5.536, 5.538], [8.992, 7.799, 4.642], [6.788, 1.926, 10.158], [3.052, 7.884, 7.828], [2.65, 2.394, 8.55], [8.573, 4.976, 5.284], [9.196, 2.66, 3.694], [1.884, 4.055, 0.601], [3.912, 0.462, 3.662], [8.202, 9.685, 6.952], [9.585, 6.016, 0.309], [0.979, 0.022, 7.973], [1.275, 9.1, 3.12], [7.938, 1.245, 2.019], [8.011, 8.197, 1.821], [6.965, 4.774, 9.78], [4.077, 0.705, 0.608], [3.75, 2.772, 5.956]]}}, "structure_relaxed_by_dft": {"cubic_cell_side_angstrom": 10.168, "positions_angstrom": {"Mg": [[7.197, 2.792, 7.129], [0.648, 2.986, 6.201], [8.496, 6.715, 7.662], [0.142, 1.19, 0.652], [2.258, 6.224, 2.482], [1.609, 5.729, 8.428], [5.013, 8.357, 2.072], [6.182, 7.855, 9.025], [1.712, 1.887, 2.952], [6.901, 0.233, 4.711], [1.963, 8.699, 0.33]], "N": [[2.191, 3.915, 9.129], [9.146, 6.484, 5.681], [6.89, 3.213, 9.115], [2.514, 3.915, 5.98]], "O": [[0.896, 0.225, 2.234], [0.858, 5.378, 0.937], [9.912, 6.139, 8.883], [8.18, 1.066, 0.24], [9.267, 2.222, 2.09], [3.181, 4.526, 1.559], [2.676, 9.595, 3.87], [1.621, 7.94, 2.059], [4.618, 8.124, 7.918], [8.347, 4.993, 0.54], [0.389, 2.234, 4.406], [3.568, 1.644, 4.762], [7.866, 1.663, 3.843], [4.282, 6.62, 2.281], [3.738, 1.284, 2.215], [8.962, 4.247, 3.839], [7.309, 0.836, 6.669], [4.409, 5.748, 5.276], [6.951, 5.129, 5.199], [8.892, 3.77, 6.384], [5.28, 4.343, 3.212], [9.223, 7.485, 0.929], [2.395, 7.347, 9.203], [0.189, 8.588, 4.19], [1.335, 2.738, 1.275], [3.819, 9.315, 0.817], [9.791, 10.051, 7.115], [5.31, 9.845, 3.676], [1.913, 5.955, 4.288], [8.098, 7.464, 3.28], [6.956, 5.998, 8.719], [8.083, 9.781, 2.308], [6.612, 2.153, 1.669], [5.687, 4.961, 0.647], [8.111, 8.994, 5.405], [0.773, 9.977, 9.539], [6.625, 8.046, 0.99], [5.309, 3.298, 5.703], [7.757, 8.562, 7.986], [3.854, 2.147, 7.478], [2.53, 6.587, 6.843], [2.985, 1.41, 9.815], [1.344, 1.665, 7.743], [2.183, 9.244, 7.393], [5.475, 0.932, 10.023]], "Si": [[4.708, 5.124, 1.895], [5.491, 4.679, 4.782], [2.787, 5.558, 5.529], [9.0, 7.79, 4.63], [6.768, 1.934, 0.018], [3.068, 7.887, 7.82], [2.654, 2.4, 8.565], [8.572, 4.965, 5.27], [9.187, 2.656, 3.67], [1.893, 4.058, 0.61], [3.913, 0.461, 3.677], [8.217, 9.682, 6.942], [9.591, 6.002, 0.295], [0.992, 0.019, 7.964], [1.284, 9.094, 3.109], [7.925, 1.238, 2.03], [8.012, 8.185, 1.803], [6.968, 4.778, 9.789], [4.062, 0.717, 0.63], [3.748, 2.781, 5.981]]}}, "run_times": ["a learned potential's quench at 7 K/ps in LAMMPS, 4 melts to a run, 4 runs (400 to 402 atoms): 3,462 to 3,530 s each on 4 vCPUs (AMD EPYC).", "a learned potential's quench of 6 small cells in LAMMPS (78 atoms): 191 s on 4 vCPUs (Intel Xeon).", "r²SCAN relaxation, 6 runs (78 to 83 atoms): 19 to 32 s each on 16 vCPUs (AMD EPYC).", "r²SCAN single point, 6 runs (78 to 83 atoms): 5 to 8 s each on 16 vCPUs (AMD EPYC).", "HSE06 single point, 6 runs (78 to 83 atoms): 12 to 26 s each on 16 vCPUs (AMD EPYC)."]}